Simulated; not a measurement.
{"formula": "NaNdP2S6", "space_group": "P-1", "property": "Bader charges", "method": {"name": "r²SCAN, with Bader's analysis of the density", "program": "our DFT code", "known_error": "In our tests on ten compounds of lanthanides with 4f in the core, our DFT code's charge on the lanthanide was 0.03 to 0.08 e higher than VASP's, and no other element's differed by more."}, "notes": ["Sites are numbered by element in the order of the structure's list, and are given only where an element's atoms differ by 0.05 e or more.", "A Bader charge is not an oxidation state: in a salt it's usually smaller, and in an alloy it also counts how the atoms share the space.", "Our own script averages the atoms' charges, and gives any maximum of the density on a bond between two like atoms of a non-metal or metalloid to those atoms.", "The remaining notes are on the crystal's structure and ground state.", "Nd is calculated as trivalent, with its 4f electrons held in the core, so their moment and levels are left out. Its PAW file is pslibrary's, regenerated with an added f projector that was set by agreement with VASP.", "The gap in r²SCAN is usually too narrow, but the 4f levels that are left out, above all Pr's and Tb's, can really lie inside a wide gap, and make the real one narrower still."], "structure": {"cell": {"a": 7.029, "b": 7.283, "c": 9.271, "alpha": 87.36, "beta": 87.34, "gamma": 87.42}, "sites": [["Na", "2i", 0.0241, 0.0967, 0.2235], ["Nd", "2i", 0.4821, 0.616, 0.2492], ["P", "2i", 0.143, 0.5398, 0.532], ["P", "2i", 0.4358, 0.8934, 0.9366], ["S", "2i", 0.1312, 0.5367, 0.7503], ["S", "2i", 0.1908, 0.7867, 0.4348], ["S", "2i", 0.2082, 0.8056, 0.0585], ["S", "2i", 0.3286, 0.3375, 0.4592], ["S", "2i", 0.356, 0.3119, 0.0621], ["S", "2i", 0.3765, 0.0112, 0.7429]], "relaxed_in": "r²SCAN", "starting_structure": "a guess, made by putting other elements into another crystal's structure, and relaxing or resizing it with learned potentials"}, "values": {"mean_charges_e": {"Na": 0.89, "Nd": 2.0, "P": 1.37, "S": -0.94}, "charges_of_unlike_sites_e": {"S1": -0.93, "S2": -0.97, "S3": -0.95, "S4": -0.9, "S5": -0.94, "S6": -0.93}, "mean_basin_volumes_Å3": {"Na": 10.5, "Nd": 19.0, "P": 10.7, "S": 30.9}}, "ground_state": {"method": "r²SCAN", "program": "our DFT code", "energy_above_hull_meV_per_atom": 0, "magnetic_order_without_4f_moments": "none"}, "run_times": {"this_property": ["Our DFT code, r²SCAN single point with Bader charges (20 atoms, 80 k-points): 24 s on 16 vCPUs (Intel Xeon)."]}}